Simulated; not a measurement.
{"material": "amorphous Sr₄₉Si₄₁Y₁₀ oxide", "family": "silicate, aluminate and oxynitride glasses", "design": {"Al": 0, "Mg": 0, "Sr": 49, "La": 0, "Y": 10, "Sc": 0, "Ta": 0, "Ti": 0, "nitrogen": 0}, "nominal_atomic_percent": {"Sr": 19.92, "Si": 16.67, "Y": 4.07, "O": 59.35}, "method": "One small cell of this glass, which a learned potential quenched from the melt. r²SCAN in the DFT code relaxed the atoms without spin, in a cell whose volume the potential had set, and HSE06 was run on the result. A gap lies between a cell's highest filled and lowest empty levels at Γ, so tail and defect states count. The formation energy is from the elements' crystals and O₂ and N₂ molecules, with no correction. The quench is many orders of magnitude faster than any real melt's, and the glass has no hydrogen or pores, so a deposited film may be denser or lighter. This composition may crystallise or unmix when it is really melted.", "check_against_measurements": "None of these values has been checked against measurements.", "atoms_in_the_cell": {"O": 48, "Si": 13, "Sr": 16, "Y": 4}, "shows_crystalline_order": false, "formation_energy_ev_per_atom": -3.284, "r2scan_gap_ev": 4.362, "hse06_gap_ev": 5.429, "relaxation": {"converged": true, "steps": 7, "energy_change_ev": -0.09, "largest_force_left_ev_per_angstrom": 0.06}, "structure_from_the_learned_potential": {"cubic_cell_side_angstrom": 10.747, "positions_angstrom": {"O": [[1.568, 3.201, 4.058], [1.209, 5.649, 5.06], [0.578, 1.803, 1.361], [5.948, 6.999, 5.087], [9.405, 4.377, 6.882], [10.074, 8.609, 10.471], [7.384, 2.978, 5.54], [5.603, 3.816, 7.387], [2.786, 8.8, 7.082], [4.869, 2.793, 4.944], [5.847, 9.477, 5.48], [9.061, 2.062, 2.567], [3.633, 3.398, 0.731], [1.312, 0.33, 9.383], [1.121, 5.288, 2.37], [7.911, 2.247, 8.787], [6.794, 0.301, 10.056], [4.729, 10.673, 2.424], [2.795, 6.168, 7.62], [10.339, 10.179, 2.471], [5.874, 1.289, 6.863], [10.05, 10.209, 4.962], [7.032, 6.497, 10.353], [0.927, 7.933, 8.509], [4.958, 5.658, 0.996], [2.463, 9.652, 1.343], [9.672, 7.827, 3.685], [9.488, 6.685, 8.725], [8.93, 10.593, 8.399], [1.888, 1.204, 6.969], [5.905, 3.852, 10.163], [7.03, 6.618, 2.361], [5.75, 7.805, 7.7], [3.396, 5.16, 3.629], [9.2, 1.05, 0.098], [5.534, 8.231, 1.073], [7.985, 8.331, 6.487], [9.888, 2.308, 5.384], [9.605, 3.722, 0.481], [3.339, 7.748, 9.652], [7.862, 9.838, 3.4], [1.896, 2.967, 8.859], [2.433, 0.266, 3.734], [8.822, 4.769, 4.358], [5.915, 3.261, 2.025], [3.63, 8.538, 3.437], [3.789, 0.98, 8.858], [0.66, 6.32, 10.668]], "Si": [[8.93, 3.618, 5.516], [2.225, 1.417, 8.577], [6.226, 6.765, 0.957], [5.113, 3.99, 0.82], [10.651, 7.305, 9.656], [9.761, 2.272, 1.145], [3.249, 9.987, 2.754], [2.537, 7.656, 8.235], [8.266, 0.847, 9.462], [6.385, 8.108, 6.246], [9.466, 9.411, 3.617], [5.87, 2.773, 6.178], [1.79, 4.816, 3.768]], "Sr": [[2.738, 7.004, 1.383], [1.139, 3.668, 6.641], [9.714, 6.653, 5.88], [9.524, 5.948, 2.168], [3.632, 2.404, 3.003], [8.41, 4.564, 9.209], [4.929, 5.799, 8.781], [6.267, 4.811, 3.919], [3.346, 6.951, 5.353], [7.807, 8.435, 9.055], [1.367, 3.972, 0.19], [4.319, 9.802, 10.381], [0.379, 10.052, 7.284], [7.01, 0.978, 1.909], [3.855, 0.051, 6.064], [7.921, 0.199, 5.979]], "Y": [[0.244, 1.303, 3.74], [5.668, 2.096, 8.927], [0.46, 10.325, 0.499], [6.001, 8.582, 3.34]]}}, "structure_relaxed_by_dft": {"cubic_cell_side_angstrom": 10.747, "positions_angstrom": {"O": [[1.564, 3.201, 4.035], [1.219, 5.629, 5.06], [0.581, 1.815, 1.335], [5.994, 7.002, 5.077], [9.367, 4.375, 6.875], [10.091, 8.611, 10.446], [7.361, 2.981, 5.535], [5.6, 3.819, 7.392], [2.77, 8.817, 7.053], [4.843, 2.795, 4.969], [5.856, 9.467, 5.498], [9.076, 2.099, 2.558], [3.648, 3.376, 0.701], [1.306, 0.339, 9.388], [1.141, 5.28, 2.363], [7.878, 2.241, 8.796], [6.751, 0.308, 10.084], [4.751, 10.687, 2.427], [2.825, 6.202, 7.611], [10.342, 10.173, 2.484], [5.865, 1.292, 6.878], [10.05, 10.214, 4.982], [7.019, 6.503, 10.356], [0.912, 7.914, 8.46], [4.942, 5.656, 0.991], [2.483, 9.657, 1.358], [9.681, 7.822, 3.701], [9.492, 6.646, 8.767], [8.877, 10.575, 8.426], [1.871, 1.178, 6.958], [5.94, 3.869, 10.171], [7.017, 6.617, 2.358], [5.765, 7.757, 7.68], [3.416, 5.146, 3.632], [9.162, 1.049, 0.112], [5.502, 8.218, 1.084], [8.007, 8.334, 6.492], [9.871, 2.332, 5.356], [9.619, 3.726, 0.44], [3.325, 7.797, 9.63], [7.875, 9.845, 3.429], [1.938, 2.959, 8.832], [2.444, 0.278, 3.718], [8.796, 4.775, 4.359], [5.903, 3.281, 2.035], [3.654, 8.56, 3.468], [3.781, 0.945, 8.828], [0.734, 6.346, 10.651]], "Si": [[8.902, 3.628, 5.51], [2.224, 1.403, 8.555], [6.211, 6.764, 0.958], [5.12, 3.989, 0.81], [10.672, 7.301, 9.653], [9.77, 2.285, 1.122], [3.276, 9.995, 2.767], [2.535, 7.682, 8.211], [8.22, 0.845, 9.483], [6.414, 8.102, 6.247], [9.484, 9.406, 3.64], [5.858, 2.765, 6.185], [1.807, 4.817, 3.765]], "Sr": [[2.735, 7.009, 1.406], [1.128, 3.631, 6.618], [9.752, 6.639, 5.901], [9.537, 5.884, 2.222], [3.639, 2.415, 2.998], [8.352, 4.556, 9.207], [4.902, 5.806, 8.784], [6.234, 4.826, 3.922], [3.354, 6.948, 5.36], [7.83, 8.397, 9.052], [1.38, 3.986, 0.15], [4.326, 9.82, 10.383], [0.368, 10.047, 7.298], [7.024, 0.992, 1.937], [3.856, 0.044, 6.062], [7.917, 0.205, 6.003]], "Y": [[0.231, 1.322, 3.727], [5.625, 2.118, 8.936], [0.468, 10.324, 0.505], [6.028, 8.569, 3.35]]}}, "run_times": ["a learned potential's quench at 7 K/ps in LAMMPS, 4 melts to a run, 4 runs (401 atoms): 2,297 to 4,951 s each on 4 vCPUs (AMD EPYC, Intel Xeon).", "a learned potential's quench of 6 small cells in LAMMPS (81 atoms): 337 s on 4 vCPUs (AMD EPYC).", "r²SCAN relaxation, 6 runs (79 to 81 atoms): 30 to 69 s each on 16 vCPUs (AMD EPYC, Intel Xeon).", "r²SCAN single point, 6 runs (79 to 81 atoms): 7 to 24 s each on 16 vCPUs (AMD EPYC, Intel Xeon).", "HSE06 single point, 6 runs (79 to 81 atoms): 25 to 35 s each on 16 vCPUs (Intel Xeon)."]}